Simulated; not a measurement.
{"material": "TiIr3", "structure_type": "space group Pm-3m", "space_group": "Pm-3m (221)", "method": "Plane-wave PAW DFT, on a perfect, fully ordered crystal. r²SCAN, PBEsol and RPBE each relaxed it at 0 K within its space group, and searched its primitive cell for a lower electronic or magnetic state. Each keeps its own lattice. The main method is r²SCAN, whose lattice and moments any further method takes, with no such search. Spin–orbit coupling is left out unless it's named. The values are thermal means at 295 K over the interpolated bands' Fermi surface, of both spins. ρλ is the resistivity times the mean free path if every state has the same path, and at equal specularity and reflection a lower one usually means that walls and grain boundaries cost less. Its mean is that of the mean conductivity. The ballistic conductance is per area of the named plane. Sheets are counted in the double-zone scheme where the space group sticks bands together. A separate HSE06 run did search for a lower state, and the doubts give its result. These values have no lab check of their own.", "conventional_cell_by_method": {"r²SCAN": {"a_A": 3.8514}, "PBEsol": {"a_A": 3.8331}, "RPBE": {"a_A": 3.893}}, "primitive_cell_in_r²SCAN": {"vectors_A": [[3.8514, 0.0, 0.0], [0.0, 3.8514, 0.0], [0.0, 0.0, 3.8514]], "fractional_sites": [["Ti", 0.0, 0.0, 0.0], ["Ir", 0.0, 0.5, 0.5], ["Ir", 0.5, 0.0, 0.5], ["Ir", 0.5, 0.5, 0.0]]}, "by_method": {"r²SCAN": {"rho_lambda_1e-16_ohm_m2": 8.04, "ballistic_conductance_1e15_S_m2": {"(001)": 0.957, "(110)": 0.913, "(111)": 0.929, "mean over all planes": 0.933}, "area_of_both_spins_per_A2": 38.0, "mean_speed_1e5_m_s": 5.92, "states_per_eV_and_atom": 0.712}, "PBEsol": {"rho_lambda_1e-16_ohm_m2": 7.65, "ballistic_conductance_1e15_S_m2": {"(001)": 0.996, "(110)": 0.963, "(111)": 0.979, "mean over all planes": 0.98}, "area_of_both_spins_per_A2": 39.9, "mean_speed_1e5_m_s": 5.87, "states_per_eV_and_atom": 0.729}, "RPBE": {"rho_lambda_1e-16_ohm_m2": 7.95, "ballistic_conductance_1e15_S_m2": {"(001)": 0.962, "(110)": 0.925, "(111)": 0.941, "mean over all planes": 0.943}, "area_of_both_spins_per_A2": 38.4, "mean_speed_1e5_m_s": 5.5, "states_per_eV_and_atom": 0.793}, "r²SCAN with spin–orbit coupling": {"rho_lambda_1e-16_ohm_m2": 8.63, "ballistic_conductance_1e15_S_m2": {"(001)": 0.88, "(110)": 0.859, "(111)": 0.862, "mean over all planes": 0.869}, "area_of_both_spins_per_A2": 35.4, "mean_speed_1e5_m_s": 5.34, "states_per_eV_and_atom": 0.679}, "LAK": {"rho_lambda_1e-16_ohm_m2": 8.42, "ballistic_conductance_1e15_S_m2": {"(001)": 0.917, "(110)": 0.871, "(111)": 0.886, "mean over all planes": 0.891}, "area_of_both_spins_per_A2": 36.3, "mean_speed_1e5_m_s": 5.86, "states_per_eV_and_atom": 0.688}, "TASK": {"rho_lambda_1e-16_ohm_m2": 8.01, "ballistic_conductance_1e15_S_m2": {"(001)": 0.962, "(110)": 0.917, "(111)": 0.93, "mean over all planes": 0.936}, "area_of_both_spins_per_A2": 38.2, "mean_speed_1e5_m_s": 6.25, "states_per_eV_and_atom": 0.672}, "HSE06": {"rho_lambda_1e-16_ohm_m2": 9.44, "ballistic_conductance_1e15_S_m2": {"(001)": 0.816, "(110)": 0.778, "(111)": 0.788, "mean over all planes": 0.794}, "area_of_both_spins_per_A2": 32.4, "mean_speed_1e5_m_s": 7.39, "states_per_eV_and_atom": 0.453}}, "mean_rho_lambda": {"range_across_methods_as_percent_of_their_mean": 22.0, "over_copper's_in_the_same_functional": {"r²SCAN": 1.22, "PBEsol": 1.17, "RPBE": 1.15, "r²SCAN with spin–orbit coupling": 1.31, "LAK": 1.28, "TASK": 1.22, "HSE06": 1.43}}, "sheets_in_r²SCAN_at_0_K_with_at_least_1_percent_of_the_area": [{"copies": 1, "form": "open", "percent_of_the_area": 39.0, "mean_speed_1e5_m_s": 4.55}, {"copies": 1, "form": "closed, around holes", "percent_of_the_area": 22.0, "mean_speed_1e5_m_s": 6.59}, {"copies": 1, "form": "closed, around holes", "percent_of_the_area": 9.8, "mean_speed_1e5_m_s": 6.4}, {"copies": 1, "form": "closed, around holes", "percent_of_the_area": 6.2, "mean_speed_1e5_m_s": 10.9}, {"copies": 1, "form": "closed, around holes", "percent_of_the_area": 5.2, "mean_speed_1e5_m_s": 2.95}, {"copies": 3, "form": "closed, around electrons", "percent_of_the_area": 13.0, "mean_speed_1e5_m_s": 6.55}, {"copies": 1, "form": "closed, around holes", "percent_of_the_area": 2.8, "mean_speed_1e5_m_s": 4.59}], "percent_of_the_projected_states_within_0.1_eV_of_the_Fermi_level_in_r²SCAN": {"Ti s": 4, "Ti p": 1, "Ti d": 13, "Ir s": 3, "Ir p": 5, "Ir d": 75}, "notes_on_the_results": {"doubts": ["In HSE06 the program warned of a possible lower state, with a gap or unpaired spins, though true metals can get that warning too. A search of the primitive cell found none."]}, "run_times": ["r²SCAN relaxation of the crystal, with a search for lower electronic states, in the DFT code (4 atoms): 50 s on 32 vCPUs (AMD EPYC).", "PBEsol relaxation of the crystal, with a search for lower electronic states, in the DFT code (4 atoms): 18 s on 32 vCPUs (Intel Xeon).", "RPBE relaxation of the crystal, with a search for lower electronic states, in the DFT code (4 atoms): 70 s on 32 vCPUs (Intel Xeon).", "r²SCAN Fermi surface, in the DFT code (4 atoms): 20 s on 16 vCPUs (Intel Xeon).", "PBEsol Fermi surface, in the DFT code (4 atoms): 5 s on 16 vCPUs (Intel Xeon 6975P-C).", "RPBE Fermi surface, in the DFT code (4 atoms): 21 s on 16 vCPUs (Intel Xeon).", "r²SCAN with spin–orbit coupling Fermi surface, in the DFT code (4 atoms): 93 s on 16 vCPUs (Intel Xeon).", "LAK Fermi surface, in the DFT code (4 atoms): 11 s on 16 vCPUs (Intel Xeon Platinum 8488C).", "TASK Fermi surface, in the DFT code (4 atoms): 13 s on 16 vCPUs (Intel Xeon).", "HSE06 Fermi surface, in the DFT code (4 atoms): 24 s on 16 vCPUs (Intel Xeon Platinum 8488C).", "HSE06 Fermi surface after a search for lower electronic states, in the DFT code (4 atoms): 164 s on 16 vCPUs (Intel Xeon)."]}